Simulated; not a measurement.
{"material": "P-3m1 Sc₂C(01-11) on I-42d AgInTe₂(001)", "family": "metals on semiconductors and insulators", "design": {"substrate": "AgInTe2", "film": "Sc2C", "fit": 1}, "method": "One abrupt interface between two stoichiometric slabs in vacuum, at 0 K, with the film strained to the substrate. Indices are on the axes of each space group's standard setting. Each crystal was relaxed beforehand in r²SCAN+rVV10 in VASP. The learned potential PET-MAD ranked its faces and endings, and with D3 chose the arrangement, and but for magnetic metals and some other magnets set the film's thinning and inner displacements and each slab's far face, which DFT holds as they are. r²SCAN+rVV10 in our DFT code (PAW, 480 eV, dipole correction) relaxed up to 6 Å on each side of the interface, and the same atoms of each slab alone, for up to three pairs of endings. The values are those of the pair with the highest work of separation less the cost of its two cuts, which is the potential's less what the bare slabs gain in DFT. Band edges are those of the unstrained bulk crystals in HSE06, plus any spin–orbit shift from r²SCAN in VASP, lined up by the atoms' potentials in each slab's middle, and followed to the interface along any field there.", "check_against_measurements": {"summary": "The barriers were compared with published measurements on 249 pairs, whatever face was measured and with a pair's two barriers related by its measured gap, and were 0.45 eV off for electrons and 0.53 for holes (root mean square), with the largest misses on wide gaps. Their differences between two substrates under one metal beat predicting none, though for electrons only narrowly without the gaps of over 5 eV, but those between two metals on one substrate didn't: they were 0.44 eV off against 0.38, though 70% of those measured at 0.2 eV or more had the right sign. The works were compared with those of 62 pairs, mostly from liquid drops on ceramics or glass and then raised by 28% (the median by which the solid metals' calculated surface energies exceed their liquids' measured surface tensions), and were 0.76 J/m² too high on average, most of all on nitrides, SiC and diamond, and their differences were worse than predicting none (1.04 against 0.54 J/m²). The dipole is unchecked. Where two metals' barriers were calculated to differ by 0.65 eV or more, the measured difference was typically a third of that, so a ranking of metals is the calculation's, and may not hold in real contacts. The 25 electron barriers that were calculated at 0.6 eV or less, with 1.5 eV or more for holes, were 0.5 eV too low on average. About a fifth of the library was added after this comparison: most of its magnets, ordered alloys and semimetals, every crystal of over 24 atoms, and those with Pr, Nd or a noble gas. Eleven electron barriers with those metals, seven of them Cr's, were then 0.77 eV off, or 0.43 without Cr on BN, which was 2.2 eV too low. Three more were stopped unfinished.", "properties": {"electron barrier": {"bar": "missed, with an error in a change of substrate of 0.63 eV, against a bar of 0.40 and 1.31 for predicting no change", "least_change_taken_as_resolved": "0.65 eV"}, "hole barrier": {"bar": "missed, with an error in a change of substrate of 0.80 eV, against a bar of 0.40 and 1.71 for predicting no change", "least_change_taken_as_resolved": "0.8 eV"}}, "failed": {"a barrier's change between two metals on one substrate": "an error of 0.44 eV, against a bar of 0.40 and 0.38 for predicting no change", "work of separation": "an error in a change of 1.04 J/m², against a bar of 0.45 and 0.54 for predicting no change"}}, "known_limit": "Against measurements of liquid metals on crystals with a gap, this method's works of separation did worse than predicting no change. They are those of ideal, clean faces, and can be many times the measured ones, above all on diamond, SiC and nitrides. Our DFT code often warns that a k-mesh, which is shifted off Γ, lacks the crystal's symmetry. For 107 bulk crystals with that warning, the HSE06 gaps were within 0.1 eV of VASP's. Its effect on the slabs is untested.", "warnings": ["Nothing tests how far the two crystals would react in time, or whether this interface could be grown. Other faces, endings or oxygen contents can give very different values."], "caution": "Some of these results are doubtful; see the notes after them.", "substrate": {"formula": "AgInTe2", "space_group": "I-42d", "lattice_lengths_A": [6.496, 6.496, 12.691], "face": "(001)", "cells_in_the_ending": 1, "outer_planes_before_relaxing": "Te, AgIn at 1.6 Å (the cut goes through a plane of Te₂, and leaves it partly filled, with Te)", "on_the_relaxed_bare_face": "each element's outermost atom lies at a depth of 0.0 Å for Te, 1.8 Å for Ag and 2.1 Å for In", "hse06_gap_eV": 0.8, "r2scan_rvv10_gap_without_spin_orbit_coupling_eV": 0.55, "spin_orbit_coupling_included": true, "bare_ionisation_energy_eV": 5.77, "bare_electron_affinity_eV": 4.97}, "film": {"formula": "Sc2C", "space_group": "P-3m1", "lattice_lengths_A": [3.322, 3.322, 5.645], "face": "(01-11)", "cells_in_the_ending": 1, "outer_planes_before_relaxing": "ScC, Sc at 0.6 Å, ScC at 2.7 Å", "on_the_relaxed_bare_face": "each element's outermost atom lies at a depth of 0.0 Å for Sc and 0.2 Å for C", "note": "The lattice lengths are the unstrained crystal's, and the bare levels the strained film's.", "bare_work_function_eV": 3.1}, "fit": "4 cells of Sc₂C(01-11) on 2 of AgInTe₂(001), with [2-1-10] along [100], in 84.4 Å² and 116 atoms; the film is strained by +2.5% and −2.2% in the plane and −0.2% along its normal", "values": {"electron_barrier_eV": -0.04, "hole_barrier_eV": 0.84, "work_of_separation_J_per_m2": 1.77, "shortest_distance_across_A": 2.28, "interface_dipole_eV": -1.83}, "standard_errors": {"electron_barrier_eV": 0.2, "hole_barrier_eV": 0.2, "interface_dipole_eV": 0.2}, "definitions": {"electron_barrier_eV": "The substrate's conduction edge less the Fermi level.", "hole_barrier_eV": "The Fermi level less the substrate's valence edge.", "work_of_separation_J_per_m2": "The energy to part the interface into two relaxed slabs, with the film still strained.", "shortest_distance_across_A": "The shortest distance between an atom of the substrate and one of the film.", "interface_dipole_eV": "How far joining raises the film's levels against the substrate's, from where a common vacuum level puts them.", "standard_errors": "Rough allowances for tied endings, a field in a slab, charge in r²SCAN's bands or a semimetal's gap on the k-mesh. They aren't statistical, and leave out the method's own error."}, "search": ["the learned potential PET-MAD, with D3's dispersion, relaxed 32 placings, and has a work of separation of 1.87 J/m² for this one", "AgInTe₂ ends, before relaxing and in one cell of its face, in Te, AgIn at 1.6 Å (the cut goes through a plane of Te₂, and leaves it partly filled, with Te)", "Sc₂C ends, before relaxing and in one cell of its face, in ScC, Sc at 0.6 Å, ScC at 2.7 Å"], "other_endings": [], "bonding": "shortest distance across 2.28 Å (C–Ag, the film's atom first); contacts within 1.17 times their covalent radii and 0.7 Å of both atoms' shortest: C–Ag 2.4 per nm² at 2.28–2.29 Å, Sc–Te 11.8 per nm² at 2.74–3.55 Å, Sc–Ag 2.4 per nm² at 2.99 Å, Sc–In 2.4 per nm² at 3.03–3.19 Å", "structure": {"cell_A": [[6.496, 0.0, 0.0], [0.0, 12.993, 0.0], [0.0, 0.0, 48.0]], "symbols": "Te Ag In Te Te Ag In Te Te Ag In Te Te Ag In Te Te Ag In Te Te Ag In Te Te Ag In Te Te Ag In Te Te Ag In Te Te Ag In Te Te Ag In Te Te Ag In Te Te Ag In Te Te Ag In Te Sc C Sc Sc C Sc Sc C Sc Sc C Sc Sc C Sc Sc C Sc Sc C Sc Sc C Sc Sc C Sc Sc C Sc Sc C Sc Sc C Sc Sc C Sc Sc C Sc Sc C Sc Sc C Sc Sc C Sc Sc C Sc Sc C Sc Sc C Sc", "substrate_atoms": 56, "positions_from_the_learned_potential_A": [[4.59, 5.43, 7.18], [4.15, 3.6, 9.05], [5.99, 12.59, 9.34], [1.65, 4.73, 10.49], [4.76, 1.65, 10.81], [3.06, 6.34, 12.25], [0.05, 3.26, 12.28], [4.87, 4.9, 13.84], [1.62, 1.6, 13.84], [0.0, 0.0, 15.43], [3.25, 3.25, 15.43], [4.9, 1.62, 17.01], [1.6, 4.87, 17.01], [0.0, 3.25, 18.6], [3.25, 0.0, 18.6], [1.62, 1.65, 20.19], [4.87, 4.84, 20.19], [3.25, 3.25, 21.77], [0.0, 0.0, 21.77], [1.65, 4.87, 23.36], [4.84, 1.62, 23.36], [3.11, 0.18, 25.04], [0.1, 3.18, 24.91], [4.74, 4.73, 26.28], [0.96, 1.21, 26.72], [5.11, 0.14, 28.38], [3.71, 2.17, 27.18], [2.2, 4.23, 28.84], [4.59, 11.93, 7.18], [4.15, 10.09, 9.05], [5.99, 6.09, 9.34], [1.65, 11.23, 10.49], [4.76, 8.14, 10.81], [3.06, 12.83, 12.25], [0.05, 9.76, 12.28], [4.87, 11.4, 13.84], [1.62, 8.09, 13.84], [0.0, 6.5, 15.43], [3.25, 9.74, 15.43], [4.9, 8.12, 17.01], [1.6, 11.37, 17.01], [0.0, 9.74, 18.6], [3.25, 6.5, 18.6], [1.62, 8.15, 20.19], [4.87, 11.34, 20.19], [3.25, 9.74, 21.77], [0.0, 6.5, 21.77], [1.65, 11.37, 23.36], [4.84, 8.12, 23.36], [3.16, 6.67, 25.01], [6.47, 9.83, 24.93], [4.59, 11.19, 26.46], [1.08, 7.75, 26.55], [5.66, 6.33, 28.31], [3.86, 8.45, 27.31], [2.04, 10.71, 29.1], [3.08, 6.46, 40.82], [3.08, 1.39, 40.57], [4.7, 2.94, 40.43], [3.08, 1.36, 38.33], [4.7, 2.94, 38.17], [3.08, 4.49, 37.93], [4.7, 2.79, 35.92], [3.08, 4.35, 35.63], [4.7, 5.9, 35.35], [2.96, 4.19, 33.39], [4.52, 5.77, 33.08], [5.0, 0.87, 32.87], [4.27, 5.63, 30.8], [5.91, 7.11, 30.49], [3.54, 2.24, 30.38], [1.45, 12.95, 40.82], [1.45, 7.88, 40.57], [3.08, 9.44, 40.43], [1.46, 7.85, 38.33], [3.08, 9.43, 38.17], [1.45, 10.99, 37.93], [3.08, 9.29, 35.92], [1.45, 10.84, 35.63], [3.08, 12.4, 35.35], [1.6, 10.69, 33.38], [3.28, 12.26, 33.12], [2.84, 7.33, 32.92], [3.44, 12.28, 30.88], [5.16, 0.72, 30.61], [1.13, 8.17, 29.55], [6.33, 6.46, 40.82], [6.32, 1.39, 40.57], [1.45, 2.94, 40.43], [6.33, 1.36, 38.33], [1.45, 2.94, 38.17], [6.33, 4.49, 37.93], [1.45, 2.79, 35.92], [6.33, 4.35, 35.63], [1.46, 5.9, 35.35], [6.17, 4.19, 33.36], [1.25, 5.75, 33.14], [1.71, 0.88, 32.94], [1.08, 5.61, 30.94], [2.68, 7.25, 30.74], [0.32, 2.11, 29.94], [4.7, 12.95, 40.82], [4.7, 7.88, 40.57], [6.33, 9.44, 40.43], [4.71, 7.85, 38.33], [6.33, 9.43, 38.17], [4.7, 10.99, 37.93], [6.33, 9.29, 35.92], [4.7, 10.84, 35.63], [6.33, 12.4, 35.35], [4.84, 10.7, 33.36], [0.04, 12.25, 33.1], [6.09, 7.35, 32.75], [0.22, 12.19, 30.85], [1.87, 0.88, 30.78], [4.27, 8.66, 30.31]], "relaxed_positions_A": [[4.59, 5.43, 7.18], [4.15, 3.6, 9.05], [5.99, 12.59, 9.34], [1.65, 4.73, 10.49], [4.76, 1.65, 10.81], [3.06, 6.34, 12.25], [0.05, 3.26, 12.28], [4.87, 4.9, 13.84], [1.62, 1.6, 13.84], [0.0, 0.0, 15.43], [3.25, 3.25, 15.43], [4.9, 1.62, 17.01], [1.6, 4.87, 17.01], [0.0, 3.25, 18.6], [3.25, 0.0, 18.6], [1.62, 1.65, 20.19], [4.87, 4.84, 20.19], [3.25, 3.25, 21.77], [0.0, 0.0, 21.77], [1.65, 4.87, 23.36], [4.84, 1.62, 23.36], [3.13, 0.16, 24.99], [0.09, 3.21, 24.95], [4.78, 4.79, 26.37], [1.03, 1.2, 26.65], [5.14, 0.13, 28.44], [3.76, 2.2, 27.26], [2.19, 4.22, 28.87], [4.59, 11.93, 7.18], [4.15, 10.09, 9.05], [5.99, 6.09, 9.34], [1.65, 11.23, 10.49], [4.76, 8.14, 10.81], [3.06, 12.83, 12.25], [0.05, 9.76, 12.28], [4.87, 11.4, 13.84], [1.62, 8.09, 13.84], [0.0, 6.5, 15.43], [3.25, 9.74, 15.43], [4.9, 8.12, 17.01], [1.6, 11.37, 17.01], [0.0, 9.74, 18.6], [3.25, 6.5, 18.6], [1.62, 8.15, 20.19], [4.87, 11.34, 20.19], [3.25, 9.74, 21.77], [0.0, 6.5, 21.77], [1.65, 11.37, 23.36], [4.84, 8.12, 23.36], [3.18, 6.6, 24.96], [6.52, 9.78, 24.96], [4.65, 11.23, 26.41], [1.17, 7.73, 26.57], [5.68, 6.53, 28.36], [3.83, 8.59, 27.41], [2.04, 10.8, 28.97], [3.07, 6.45, 40.88], [3.07, 1.38, 40.63], [4.69, 2.94, 40.5], [3.07, 1.35, 38.4], [4.69, 2.93, 38.24], [3.07, 4.48, 38.0], [4.69, 2.79, 35.98], [3.07, 4.34, 35.7], [4.69, 5.89, 35.42], [2.94, 4.18, 33.46], [4.5, 5.77, 33.14], [4.96, 0.83, 32.9], [4.28, 5.63, 30.86], [5.91, 7.11, 30.57], [3.5, 2.19, 30.44], [1.44, 12.94, 40.88], [1.44, 7.87, 40.63], [3.07, 9.43, 40.5], [1.45, 7.84, 38.4], [3.07, 9.42, 38.24], [1.44, 10.98, 38.0], [3.07, 9.28, 35.98], [1.44, 10.83, 35.7], [3.07, 12.39, 35.42], [1.59, 10.68, 33.44], [3.26, 12.25, 33.17], [2.83, 7.31, 32.97], [3.41, 12.24, 30.91], [5.14, 0.68, 30.65], [1.09, 8.32, 29.8], [6.32, 6.45, 40.88], [6.31, 1.38, 40.63], [1.44, 2.94, 40.5], [6.32, 1.35, 38.4], [1.44, 2.93, 38.24], [6.32, 4.48, 38.0], [1.44, 2.79, 35.98], [6.32, 4.34, 35.7], [1.44, 5.89, 35.42], [6.15, 4.18, 33.39], [1.25, 5.74, 33.18], [1.67, 0.85, 32.97], [1.09, 5.61, 30.96], [2.67, 7.26, 30.78], [0.3, 2.08, 30.01], [4.69, 12.94, 40.88], [4.69, 7.87, 40.63], [6.32, 9.43, 40.5], [4.69, 7.84, 38.4], [6.31, 9.42, 38.24], [4.69, 10.98, 38.0], [6.32, 9.28, 35.98], [4.69, 10.83, 35.7], [6.32, 12.39, 35.42], [4.83, 10.68, 33.41], [0.03, 12.24, 33.15], [6.08, 7.34, 32.83], [0.19, 12.13, 30.89], [1.84, 0.82, 30.79], [4.28, 8.68, 30.4]], "largest_force_eV_per_A": 0.041}, "notes_on_the_results": {"warnings": ["AgInTe₂'s bare levels, and so the dipole, are those of its partly filled plane, and may be far from a real surface's. So may the line-up, where the crystals hardly bond.", "The Fermi level has reached r²SCAN's own conduction band, whose carriers hold it back, so the barriers are less sure. The edges are read just behind the relaxed atoms.", "A negative barrier's size isn't reliable, since the edges were corrected after the charge had settled, and the k-mesh misses the band's extremum. It means that there is little or no barrier, and that the other is about the gap.", "The joined cell has rearranged, moving an atom of In in AgInTe₂ by 1.5 Å, and another search could end elsewhere.", "The crystals have begun to react or mix, and the values include that. These atoms have lost at least half of their shortest bonds to their own crystal, and are bonded to the other: 2 Te of AgInTe₂ (from Ag to Sc)."]}, "run_times": ["structure search with the learned potential PET-MAD and D3 (116 atoms): 221 s on 16 vCPUs (AMD EPYC).", "r²SCAN+rVV10 potentials and edges of a bulk crystal in our DFT code (8 atoms): 6 s on 16 vCPUs (AMD EPYC).", "HSE06 band edges of a bulk crystal in our DFT code (8 atoms): 16 s on 16 vCPUs (AMD EPYC).", "r²SCAN+rVV10 relaxation of a slab in our DFT code, 3 runs (56 to 116 atoms): 87 to 685 s each on 16 vCPUs (AMD EPYC).", "r²SCAN+rVV10 single point of a slab in our DFT code (116 atoms): 174 s on 60 vCPUs (AMD EPYC).", "r²SCAN+rVV10 single point of a slab in our DFT code, 2 runs (56 to 60 atoms): 30 to 109 s each on 16 vCPUs (AMD EPYC)."]}